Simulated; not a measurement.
{"formula": "CuAl3Se5", "space_group": "P1", "property": "infrared spectrum", "method": {"name": "r²SCAN, from the harmonic vibrations at Γ and the Born charges", "program": "dft", "known_error": "In our tests of r²SCAN on 200 measured infrared and Raman lines of 41 crystals, half of the frequencies were within 1.6% and nine in ten within 7%, soft ones worst, but no intensity was compared with a measurement."}, "notes": ["By symmetry, the optical modes are 24A, seen in both Raman and infrared spectra.", "Only a few kinds of bond are examined in naming a mode's motion, so it may also stretch others.", "The lines are at their harmonic, transverse frequencies. Stability away from Γ wasn't calculated. Intensities are areas, averaged over directions and for a mole of the formula as it's written. A relative one has the largest as 100. Only the main shares of the kinetic energy are given.", "The remaining notes are on the crystal's structure and ground state.", "r²SCAN puts Cu's and Ag's filled d levels too high, so such a compound's gap is typically 0.6 to 1.1 eV too narrow, and can close."], "caution": "Some of these results are doubtful; see the notes after them.", "values": {"infrared_active_lines": 24, "strongest_line_cm-1": 340, "its_intensity_km_per_mol": 465, "total_intensity_km_per_mol": 2744, "highest_polar_longitudinal_frequency_cm-1": 424, "lines": [{"frequency_cm-1": 77, "symmetry": "A", "relative_intensity": 0, "raman_active": true, "kinetic_energy": "Se 55%, Cu 39%"}, {"frequency_cm-1": 80, "symmetry": "A", "relative_intensity": 0, "raman_active": true, "kinetic_energy": "Se 50%, Cu 42%"}, {"frequency_cm-1": 82, "symmetry": "A", "relative_intensity": 1, "raman_active": true, "kinetic_energy": "Cu 52%, Se 44%"}, {"frequency_cm-1": 103, "symmetry": "A", "relative_intensity": 0, "raman_active": true, "kinetic_energy": "Se 75%, Al 19%"}, {"frequency_cm-1": 109, "symmetry": "A", "relative_intensity": 0, "raman_active": true, "kinetic_energy": "Se 84%"}, {"frequency_cm-1": 124, "symmetry": "A", "relative_intensity": 0, "raman_active": true, "kinetic_energy": "Se 88%"}, {"frequency_cm-1": 126, "symmetry": "A", "relative_intensity": 0, "raman_active": true, "kinetic_energy": "Se 73%, Al 19%"}, {"frequency_cm-1": 130, "symmetry": "A", "relative_intensity": 0, "raman_active": true, "kinetic_energy": "Se 76%, Al 19%"}, {"frequency_cm-1": 134, "symmetry": "A", "relative_intensity": 2, "raman_active": true, "kinetic_energy": "Se 76%, Al 21%"}, {"frequency_cm-1": 161, "symmetry": "A", "relative_intensity": 3, "raman_active": true, "kinetic_energy": "Se 76%, Cu 20%", "motion": "stretches Cu–Se"}, {"frequency_cm-1": 176, "symmetry": "A", "relative_intensity": 1, "raman_active": true, "kinetic_energy": "Se 92%"}, {"frequency_cm-1": 179, "symmetry": "A", "relative_intensity": 3, "raman_active": true, "kinetic_energy": "Se 64%, Cu 32%", "motion": "stretches Cu–Se"}, {"frequency_cm-1": 186, "symmetry": "A", "relative_intensity": 6, "raman_active": true, "kinetic_energy": "Se 60%, Cu 36%", "motion": "stretches Cu–Se"}, {"frequency_cm-1": 200, "symmetry": "A", "relative_intensity": 0, "raman_active": true, "kinetic_energy": "Se 95%"}, {"frequency_cm-1": 203, "symmetry": "A", "relative_intensity": 4, "raman_active": true, "kinetic_energy": "Se 93%"}, {"frequency_cm-1": 290, "symmetry": "A", "relative_intensity": 86, "raman_active": true, "kinetic_energy": "Al 72%, Se 28%", "motion": "stretches Al–Se"}, {"frequency_cm-1": 294, "symmetry": "A", "relative_intensity": 56, "raman_active": true, "kinetic_energy": "Al 71%, Se 29%", "motion": "stretches Al–Se"}, {"frequency_cm-1": 330, "symmetry": "A", "relative_intensity": 43, "raman_active": true, "kinetic_energy": "Al 84%, Se 16%", "motion": "stretches Al–Se"}, {"frequency_cm-1": 337, "symmetry": "A", "relative_intensity": 63, "raman_active": true, "kinetic_energy": "Al 79%, Se 21%", "motion": "stretches Al–Se"}, {"frequency_cm-1": 340, "symmetry": "A", "relative_intensity": 100, "raman_active": true, "kinetic_energy": "Al 79%, Se 21%", "motion": "stretches Al–Se"}, {"frequency_cm-1": 368, "symmetry": "A", "relative_intensity": 77, "raman_active": true, "kinetic_energy": "Al 80%, Se 20%", "motion": "stretches Al–Se"}, {"frequency_cm-1": 376, "symmetry": "A", "relative_intensity": 49, "raman_active": true, "kinetic_energy": "Al 86%", "motion": "stretches Al–Se"}, {"frequency_cm-1": 386, "symmetry": "A", "relative_intensity": 44, "raman_active": true, "kinetic_energy": "Al 84%, Se 16%", "motion": "stretches Al–Se"}, {"frequency_cm-1": 406, "symmetry": "A", "relative_intensity": 46, "raman_active": true, "kinetic_energy": "Al 86%", "motion": "stretches Al–Se"}]}, "structure": {"cell": {"a": 5.534, "b": 6.728, "c": 6.799, "alpha": 79.7, "beta": 65.99, "gamma": 65.78}, "sites": [["Cu", "1a", 0, 0, 0], ["Al", "1a", 0.2342, 0.2025, 0.4084], ["Al", "1a", 0.6225, 0.5901, 0.1995], ["Al", "1a", 0.7956, 0.8021, 0.6193], ["Se", "1a", 0.1613, 0.9018, 0.3084], ["Se", "1a", 0.3631, 0.1087, 0.713], ["Se", "1a", 0.5522, 0.3072, 0.0952], ["Se", "1a", 0.7592, 0.4923, 0.5127], ["Se", "1a", 0.97, 0.6861, 0.9027]], "relaxed_in": "r²SCAN", "starting_structure": "a guess, made by putting other elements into another crystal's structure, and relaxing or resizing it with learned potentials"}, "ground_state": {"method": "r²SCAN", "program": "dft", "energy_above_hull_meV_per_atom": 2, "magnetic_order": "none"}, "notes_on_the_results": {"notes": ["The second strongest line, at 290 cm⁻¹, is 86% as strong as the strongest, so a small error could make them change places.", "The Born charges, as means over directions and each element's atoms, are 0.76 for Cu, 2.53 for Al and −1.67 for Se. A line's dipole needn't follow from the mean Born charges, since their principal values run from −2.39 to −0.87 for Se."]}, "run_times": {"this_property": ["r²SCAN DFPT Γ-point phonons, permittivity and Born charges with their ground state (9 atoms, 80 k-points, further k-points of its own for the field's response): 90 s on 16 vCPUs (Intel Xeon)."]}}